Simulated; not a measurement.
{"formula": "La3YZr4O14", "space_group": "R-3m", "property": "band gap", "method": {"name": "HSE06, without phonons or spin–orbit coupling, but for the values that name the coupling", "program": "dft", "known_error": "In our tests on crystals other than halides to which it gave 4 to 6 eV, HSE06 missed 14 measured band gaps by 0.4 eV on average, nearly always too narrow, and 28 edges of absorption by as much, either way."}, "notes": ["Coordinates of k are in the reciprocal axes of the conventional cell."], "values": {"band_gap_eV": 5.29, "gap_type": "indirect, but nearly direct", "valence_top_at": "zone-boundary point k = (0, 0.5, 1)", "conduction_bottom_at": "Γ", "least_direct_gap_eV": 5.31, "least_direct_gap_at": "Γ", "band_gap_with_spin_orbit_eV": 5.26}, "structure": {"cell": {"a": 7.594, "c": 18.588}, "sites": [["La", "9d", 0.5, 0, 0.5], ["Y", "3a", 0, 0, 0], ["Zr", "3b", 0, 0, 0.5], ["Zr", "9e", 0.5, 0, 0], ["O", "6c", 0, 0, 0.119], ["O", "18h", 0.1389, 0.8611, 0.4445], ["O", "18h", 0.1402, 0.8598, 0.6933]], "relaxed_in": "r²SCAN", "starting_structure": "a guess, made by putting other elements into another crystal's structure, and relaxing or resizing it with learned potentials"}, "ground_state": {"method": "r²SCAN", "program": "dft", "energy_above_hull_meV_per_atom": 16, "band_gap_eV": 4.26, "magnetic_order": "none"}, "notes_on_the_results": {"notes": ["The gap with spin–orbit coupling is HSE06's, less the 0.03 eV that the coupling takes from the gap in r²SCAN on this structure."]}, "run_times": {"this_property": ["HSE06 single point with band energies (22 atoms, 16 k-points, bands at 2 k-points): 17 s on 16 vCPUs (AMD EPYC).", "r²SCAN+SOC single point with band energies (22 atoms, 3×3×3 k-mesh, with a search for the band edges over many further k-points): 12 s on 16 vCPUs (AMD EPYC).", "Together these used 7.7 vCPU-minutes.", "Of these, the runs added for a study of the band edges with spin–orbit coupling (methods run: r²SCAN+SOC) used 3.2 vCPU-minutes.", "A calculation may also rest on runs that weren't added for it."]}}